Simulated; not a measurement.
{"formula": "Fr2NaYF6", "space_group": "Fm-3m", "property": "electric field gradients and quadrupole couplings", "method": {"name": "r²SCAN", "program": "dft", "known_error": "In our tests on 74 crystals, 83 quadrupole couplings of various elements lay typically 10% from the measured ones, and within 25% four times in five, though small ones can be far off."}, "notes": ["The gradients are for atoms at rest. Vzz is the tensor's principal value of largest size.", "The values leave out spin–orbit coupling.", "The remaining notes are on the crystal's structure and ground state.", "Nearly all the compounds of Fr from which the hull is built are copies of like elements' compounds, so a missing competing phase is likelier than usual.", "The gap of a halide in r²SCAN is typically 25 to 35% too narrow, by our tests.", "With spin–orbit coupling a gap in r²SCAN is usually too narrow, so it needn't be nearer the real one than the gap without."], "values": {"sites": {"Fr": {"Vzz_1e21_V_per_m2": 0.0}, "Na": {"Vzz_1e21_V_per_m2": 0.0}, "Y": {"Vzz_1e21_V_per_m2": 0.0}, "F": {"Vzz_1e21_V_per_m2": 1.46, "asymmetry": 0.0, "Vzz_axis": "along ⟨100⟩ (along its bonds to Na and Y)"}}}, "structure": {"cell": {"a": 9.142}, "sites": [["Fr", "8c", 0.25, 0.25, 0.25], ["Na", "4a", 0, 0, 0], ["Y", "4b", 0.5, 0.5, 0.5], ["F", "24e", 0.2611, 0, 0]], "relaxed_in": "r²SCAN", "starting_structure": "a guess, made by putting other elements into another crystal's structure, with its cell estimated from like compounds, by learned potentials and a fit to DFT's volumes"}, "ground_state": {"method": "r²SCAN", "program": "dft", "energy_above_hull_meV_per_atom": 0, "magnetic_order": "none"}, "notes_on_the_results": {"notes": ["Among the atoms of F, Vzz lies along 3 different directions.", "By Löwdin's projections, F's p orbital along the axis of Vzz holds 1.89 electrons, and the two across it 1.92 each on average. These counts move charge from anions to cations, so they compare only between sites with like neighbours, and to about 0.03 electron. In our tests an imbalance of under 0.2 electron followed the gradient poorly."]}, "run_times": {"this_property": ["r²SCAN single point with electric field gradients (10 atoms, 6×6×6 k-mesh): 14 s on 4 vCPUs (Intel Xeon).", "r²SCAN single point (10 atoms, 6×6×6 k-mesh): 18 s on 4 vCPUs (Intel Xeon).", "Together these used 2.1 vCPU-minutes."]}}